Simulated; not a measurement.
{"formula": "ZrWRh6", "space_group": "P4/mmm", "property": "Bader charges", "method": {"name": "r²SCAN, with Bader's analysis of the density", "program": "our DFT code", "known_error": "In our tests on over 100 crystals, our DFT code's and VASP's mean charges of an element differed by 0.01 e in the median, and by about 0.3 e at most, in perchlorates, where our DFT code's match a calculation with all the electrons."}, "notes": ["A Bader charge is not an oxidation state: in a salt it's usually smaller, and in an alloy it also counts how the atoms share the space.", "Our own script averages the atoms' charges, and gives any maximum of the density on a bond between two like atoms of a non-metal or metalloid to those atoms.", "Electrons between the atoms, as in an electride, count as an atom's unless the density has a maximum there.", "The values leave out spin–orbit coupling."], "structure": {"cell": {"a": 5.492, "c": 3.87}, "sites": [["Zr", "1a", 0, 0, 0], ["W", "1c", 0.5, 0.5, 0], ["Rh", "2f", 0, 0.5, 0], ["Rh", "4k", 0.2585, 0.2585, 0.5]], "relaxed_in": "r²SCAN", "starting_structure": "a guess, made by putting other elements into another crystal's structure, and relaxing or resizing it with learned potentials"}, "values": {"mean_charges_e": {"Zr": 1.75, "W": 1.12, "Rh": -0.48}, "mean_basin_volumes_Å3": {"Zr": 11.6, "W": 13.2, "Rh": 15.3}}, "ground_state": {"method": "r²SCAN", "program": "our DFT code", "energy_above_hull_meV_per_atom": 0, "magnetic_order": "none"}, "run_times": {"this_property": ["Our DFT code, r²SCAN single point with Bader charges (8 atoms, 784 k-points): 24 s on 4 vCPUs (AMD EPYC)."]}}